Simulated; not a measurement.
{"film": "amorphous In–Ga oxide (In:Ga = 1:5)", "defect": "an added N₂ molecule", "method": "Plane-wave PAW DFT in our DFT code, at the one k-point (¼, ¼, ¼) and at the film's own fixed lattice. r²SCAN found the structures, with the middle of a smooth cutoff at 330 eV in the searches and then at 540 eV. HSE06, DD-PBE0 and HISS are single points at those structures, at 510 eV. DD-PBE0 has 1/ε∞ = 0.298 of exact exchange, by the film's calculated ε∞, and HISS is a double range-separated hybrid. An even number of electrons was relaxed without spin, and then tested for a lower magnetic state in r²SCAN, but not in the hybrids. \"HSE06, relaxed\" is no single point, but has each structure converged again in HSE06. At each charge DFT relaxed starting structures about the site. Where a first round of those gave a form of the wanted sort, with an even number of electrons, a learned potential proposed more. The lowest form of that sort was taken, which needn't be the lowest in the cell. Where hops were searched, it then settled, step by step, into any lower minimum that it reaches with its charge kept, either over less than 0.2 eV or, if that minimum is no hop away, by a way no higher than its lowest hop. The film wasn't annealed about it. Only whole, neutral N₂ was searched. The first starts lay within about 3.5 Å of the chosen O, and were followed wherever they relaxed to. No dispersion correction was added, which would lower a molecule's energy in the film. Its turning and rattling are treated as harmonic vibrations, which is crude in a wide void. A formation energy counts from the free molecule at rest. A site that has no such form, as one that traps nothing, has no value. Two sites that lead to one form count once. Each quantity is over the sites that have it in all the methods shown, if there are at least four, and a method that lacks over a fifth of its sites isn't shown. Any groups are by the metals about the defect's anion, or for a level or a filling about the O that was taken out.", "film's_making": "The film is modelled by 8 cubic, periodic and stoichiometric cells of 180 atoms, with no surface and no hydrogen of their own. A learned potential cooled each from a melt, at 10 K/ps from 1,900 to 700 K, at no pressure. r²SCAN relaxed the cells to zero pressure, though a cube keeps a shear stress of about 1 GPa, and aged them: it put a vacancy (neutral, and +2) or a proton at each O, or a hydride beside each metal atom, relaxed, undid that and relaxed again, and kept any form that was over 0.04 eV lower with no O–O or metal–metal bond. A wider search can still find lower ones. A sputtered or ALD film isn't made so, and its structure may differ.", "known_errors": {"levels": "At 30 sites of ten such defects in three compositions, r²SCAN's search was repeated with up to twice the starts and other random shakes. Of their 55 forms, 51 kept their energy within 0.05 eV. The other four differed by 0.3 to 0.5 eV (20 to 35% of r²SCAN's mean gap), two each way, so a search can miss a lower form. In cells four times as large, relaxed again in r²SCAN at the lower cutoff and with no new search, 55 formation energies moved by 0.13 eV, and 39 levels by 0.12 (root mean squares; both about 9% of that gap). Those of charged added O, of two holes and of two trapped electrons moved by up to 0.5. At the same structures, 16 r²SCAN levels differed in VASP by 0.04 eV, and 47 formation energies by 0.08 (root mean squares; 3 and 6% of that gap)."}, "lab_check": {"levels": "No energy or level of this defect in an amorphous film was compared with a measurement, so those and their trends with composition are unchecked."}, "density_g/cm³": 5.5, "sites": "8 in 8 cells, each an O that was chosen beside its cell's widest void", "of_which_had_their_hops_searched,_and_so_could_settle_lower": 8, "mean_gap_eV": {"r²SCAN": 2.0, "HSE06": 3.12, "DD-PBE0": 4.31, "HISS": 4.13, "HSE06, relaxed": 3.16}, "the formation energy at charge 0, in eV": {"sites": 8, "mean": {"r²SCAN": 0.98, "HSE06": 1.36, "DD-PBE0": 1.31, "HISS": 1.23, "HSE06, relaxed": 1.35}, "standard_deviation": {"r²SCAN": 0.36, "HSE06": 0.38, "DD-PBE0": 0.38, "HISS": 0.38, "HSE06, relaxed": 0.38}, "least": {"r²SCAN": 0.45, "HSE06": 0.8, "DD-PBE0": 0.76, "HISS": 0.69, "HSE06, relaxed": 0.8}, "most": {"r²SCAN": 1.54, "HSE06": 1.94, "DD-PBE0": 1.88, "HISS": 1.81, "HSE06, relaxed": 1.93}}}